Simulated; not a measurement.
{"formula": "CsGdCr2O8", "space_group": "P-3m1", "property": "effective masses", "method": {"name": "r²SCAN without spin–orbit coupling or phonons, as the bare bands' conductivity masses, averaged over each edge's carriers at 300 K", "program": "The DFT code and BoltzTraP2 26.3.1", "known_error": "We have no test on magnets or on bands as narrow as its holes', whose masses depend strongly on the functional, and whose real carriers often hop as small polarons."}, "notes": ["A carrier's mass is the harmonic mean over directions.", "The distance to the next band is the least at one k-point, among the states within 0.1 eV of the edge.", "Spin–orbit coupling on its heavy atoms can change the masses markedly.", "The moments are held in their order, which a real crystal may have lost at 300 K. Another order, even of nearly the same energy, can halve or double a heavy mass.", "The remaining notes are on the crystal's structure and ground state.", "The gap in r²SCAN is typically 20 to 30% too narrow, by our tests.", "r²SCAN can choose the wrong magnetic order, or give one to a crystal that really has none."], "caution": "The crystal's structure or ground state is in some doubt; see the notes after the results.", "values": {"electron_mass_mₑ": 2.2, "electron_masses_by_direction_mₑ": {"in the ab plane": 1.7, "along c": 4.5}, "electron_density_of_states_mass_mₑ": 3.1, "effective_density_of_conduction_states_at_300_K_per_cm3": 1.4e+20, "distance_to_the_next_conduction_band_of_its_spin_eV": 0.0, "hole_mass_mₑ": 5.7, "hole_masses_by_direction_mₑ": {"in the ab plane": 4.2, "along c": 20}, "hole_density_of_states_mass_mₑ": 7.1, "effective_density_of_valence_states_at_300_K_per_cm3": 4.7e+20, "distance_to_the_next_valence_band_of_its_spin_eV": 0.0}, "structure": {"cell": {"a": 5.794, "c": 8.283}, "sites": [["Cs", "1a", 0, 0, 0], ["Gd", "1b", 0, 0, 0.5], ["Cr", "2d", "1/3", "2/3", 0.264], ["O", "2d", "1/3", "2/3", 0.0713], ["O", "6i", 0.1777, 0.8223, 0.3293]], "relaxed_in": "r²SCAN", "starting_structure": "a guess, made by putting other elements into another crystal's structure, and relaxing or resizing it with learned potentials"}, "ground_state": {"method": "r²SCAN", "program": "dft", "energy_above_hull_meV_per_atom": 0, "magnetic_order": "antiferromagnetic", "kind_of_order_is_decided_in_this_method": false}, "notes_on_the_results": {"notes": ["Two bands of one spin meet at the conduction bottom, to within 5 meV.", "The magnetic cell is twice as large as the crystal's primitive cell. That folds the bands, so the next band can be the same one, brought from another wavevector.", "The remaining notes are on the crystal's structure and ground state.", "The magnetic order is undecided, since the lowest states are too close to rank with confidence."]}, "run_times": {"this_property": ["r²SCAN single point with band energies, 6 runs (24 atoms, 120 k-points, spin-polarised): from 12 s (bands at 1 k-point) to 62 s (bands at 320 k-points) on 16 vCPUs, summing to 3.7 min.", "BoltzTraP2, band interpolation and Boltzmann transport (24 atoms, 36 bands, 276 irreducible k-points): 16 s on 4 vCPUs (AMD EPYC).", "Together these used 61 vCPU-minutes."]}}